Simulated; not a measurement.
{"material": "P6₃/mmc Ru(0001) on F-43m GaN(110)", "family": "metals on semiconductors and insulators", "design": {"substrate": "GaN F-43m", "film": "Ru", "fit": 1}, "method": "One abrupt interface between two stoichiometric slabs in vacuum, at 0 K, with the film strained to the substrate. Indices are on the axes of each space group's standard setting. Each crystal was relaxed beforehand in r²SCAN+rVV10 in VASP. The learned potential PET-MAD ranked its faces and endings, and with D3 chose the arrangement, and but for magnetic metals and some other magnets set the film's thinning and inner displacements and each slab's far face, which DFT holds as they are. r²SCAN+rVV10 in our DFT code (PAW, 480 eV, dipole correction) relaxed up to 6 Å on each side of the interface, and the same atoms of each slab alone, for up to three pairs of endings. The values are those of the pair with the highest work of separation less the cost of its two cuts, which is the potential's less what the bare slabs gain in DFT. Band edges are those of the unstrained bulk crystals in HSE06, plus any spin–orbit shift from r²SCAN in VASP, lined up by the atoms' potentials in each slab's middle, and followed to the interface along any field there.", "check_against_measurements": {"summary": "The barriers were compared with published measurements on 249 pairs, whatever face was measured and with a pair's two barriers related by its measured gap, and were 0.45 eV off for electrons and 0.53 for holes (root mean square), with the largest misses on wide gaps. Their differences between two substrates under one metal beat predicting none, though for electrons only narrowly without the gaps of over 5 eV, but those between two metals on one substrate didn't: they were 0.44 eV off against 0.38, though 70% of those measured at 0.2 eV or more had the right sign. The works were compared with those of 62 pairs, mostly from liquid drops on ceramics or glass and then raised by 28% (the median by which the solid metals' calculated surface energies exceed their liquids' measured surface tensions), and were 0.76 J/m² too high on average, most of all on nitrides, SiC and diamond, and their differences were worse than predicting none (1.04 against 0.54 J/m²). The dipole is unchecked. Where two metals' barriers were calculated to differ by 0.65 eV or more, the measured difference was typically a third of that, so a ranking of metals is the calculation's, and may not hold in real contacts. The 25 electron barriers that were calculated at 0.6 eV or less, with 1.5 eV or more for holes, were 0.5 eV too low on average. About a fifth of the library was added after this comparison: most of its magnets, ordered alloys and semimetals, every crystal of over 24 atoms, and those with Pr, Nd or a noble gas. Eleven electron barriers with those metals, seven of them Cr's, were then 0.77 eV off, or 0.43 without Cr on BN, which was 2.2 eV too low. Three more were stopped unfinished.", "properties": {"electron barrier": {"bar": "missed, with an error in a change of substrate of 0.63 eV, against a bar of 0.40 and 1.31 for predicting no change", "least_change_taken_as_resolved": "0.65 eV"}, "hole barrier": {"bar": "missed, with an error in a change of substrate of 0.80 eV, against a bar of 0.40 and 1.71 for predicting no change", "least_change_taken_as_resolved": "0.8 eV"}}, "failed": {"a barrier's change between two metals on one substrate": "an error of 0.44 eV, against a bar of 0.40 and 0.38 for predicting no change", "work of separation": "an error in a change of 1.04 J/m², against a bar of 0.45 and 0.54 for predicting no change"}}, "known_limit": "Against measurements of liquid metals on crystals with a gap, this method's works of separation did worse than predicting no change. They are those of ideal, clean faces, and can be many times the measured ones, above all on diamond, SiC and nitrides. Our DFT code often warns that a k-mesh, which is shifted off Γ, lacks the crystal's symmetry. For 107 bulk crystals with that warning, the HSE06 gaps were within 0.1 eV of VASP's. Its effect on the slabs is untested.", "warnings": ["Nothing tests how far the two crystals would react in time, or whether this interface could be grown. Other faces, endings or oxygen contents can give very different values."], "substrate": {"formula": "GaN", "space_group": "F-43m", "lattice_lengths_A": [4.497, 4.497, 4.497], "face": "(110)", "cells_in_the_ending": 1, "outer_planes_before_relaxing": "GaN, GaN at 1.6 Å", "on_the_relaxed_bare_face": "each element's outermost atom lies at a depth of 0.0 Å for N and 0.2 Å for Ga", "hse06_gap_eV": 3.0, "r2scan_rvv10_gap_without_spin_orbit_coupling_eV": 2.14, "spin_orbit_coupling_included": true, "bare_ionisation_energy_eV": 6.66, "bare_electron_affinity_eV": 3.66}, "film": {"formula": "Ru", "space_group": "P6_3/mmc", "lattice_lengths_A": [2.699, 2.699, 4.267], "face": "(0001)", "cells_in_the_ending": 1, "outer_planes_before_relaxing": "Ru, Ru at 2.1 Å", "note": "The lattice lengths are the unstrained crystal's, and the bare levels the strained film's.", "bare_work_function_eV": 5.22}, "fit": "12 cells of Ru(0001) on 5 of GaN(110), with [1-210] along [1-11], in 71.5 Å² and 192 atoms; the film is strained by −1.8% and −3.8% in the plane and +1.5% along its normal", "values": {"electron_barrier_eV": 0.98, "hole_barrier_eV": 2.03, "work_of_separation_J_per_m2": 2.43, "shortest_distance_across_A": 2.18, "interface_dipole_eV": 0.59}, "standard_errors": {}, "definitions": {"electron_barrier_eV": "The substrate's conduction edge less the Fermi level.", "hole_barrier_eV": "The Fermi level less the substrate's valence edge.", "work_of_separation_J_per_m2": "The energy to part the interface into two relaxed slabs, with the film still strained.", "shortest_distance_across_A": "The shortest distance between an atom of the substrate and one of the film.", "interface_dipole_eV": "How far joining raises the film's levels against the substrate's, from where a common vacuum level puts them."}, "search": ["the learned potential PET-MAD, with D3's dispersion, relaxed 32 placings, and has a work of separation of 2.30 J/m² for this one", "GaN ends, before relaxing and in one cell of its face, in GaN, GaN at 1.6 Å", "Ru ends, before relaxing and in one cell of its face, in Ru, Ru at 2.1 Å"], "other_endings": [], "bonding": "shortest distance across 2.18 Å (Ru–N, the film's atom first); contacts within 1.17 times their covalent radii and 0.7 Å of both atoms' shortest: Ru–N 8.4 per nm² at 2.18–2.36 Å, Ru–Ga 14.0 per nm² at 2.41–2.75 Å", "structure": {"cell_A": [[-6.359, 4.497, 0.0], [-3.18, -8.993, 0.0], [0.0, 0.0, 44.8]], "symbols": "Ga N Ga N Ga N Ga N Ga N Ga N Ga N Ga N Ga N Ga N Ga N Ga N Ga N Ga N Ga N Ga N Ga N Ga N Ga N Ga N Ga N Ga N Ga N Ga N Ga N Ga N Ga N Ga N Ga N Ga N Ga N Ga N Ga N Ga N Ga N Ga N Ga N Ga N Ga N Ga N Ga N Ga N Ga N Ga N Ga N Ga N Ga N Ga N Ga N Ga N Ga N Ga N Ga N Ga N Ga N Ga N Ga N Ga N Ga N Ga N Ru Ru Ru Ru Ru Ru Ru Ru Ru Ru Ru Ru Ru Ru Ru Ru Ru Ru Ru Ru Ru Ru Ru Ru Ru Ru Ru Ru Ru Ru Ru Ru Ru Ru Ru Ru Ru Ru Ru Ru Ru Ru Ru Ru Ru Ru Ru Ru Ru Ru Ru Ru Ru Ru Ru Ru Ru Ru Ru Ru Ru Ru Ru Ru Ru Ru Ru Ru Ru Ru Ru Ru", "substrate_atoms": 120, "positions_from_the_learned_potential_A": [[-4.77, -2.03, 7.48], [-3.18, -1.13, 7.25], [-6.36, -4.48, 8.81], [-4.77, -3.38, 8.85], [-4.77, -2.24, 10.46], [-6.36, -1.11, 10.44], [-6.36, -4.5, 12.03], [-4.77, -3.37, 12.03], [-4.77, -2.25, 13.62], [-6.36, -1.12, 13.62], [-3.18, -4.5, 15.21], [-4.77, -3.37, 15.21], [-4.77, -2.25, 16.8], [-3.18, -1.12, 16.8], [-6.36, -4.5, 18.39], [-4.77, -3.37, 18.39], [-4.77, -2.25, 19.97], [-6.36, -1.13, 19.97], [-6.35, -4.49, 21.53], [-4.77, -3.36, 21.57], [-4.76, -2.24, 23.17], [-6.37, -1.13, 23.14], [-6.34, -4.51, 24.63], [-4.75, -3.44, 24.66], [-4.77, 2.47, 7.48], [-6.36, -5.63, 7.25], [-6.36, 0.02, 8.81], [-4.77, 1.12, 8.85], [-4.77, 2.26, 10.46], [-6.36, 3.38, 10.44], [-6.36, 0.0, 12.03], [-4.77, 1.12, 12.03], [-4.77, 2.25, 13.62], [-6.36, 3.37, 13.62], [-3.18, 0.0, 15.21], [-4.77, 1.12, 15.21], [-4.77, 2.25, 16.8], [-6.36, -5.62, 16.8], [-6.36, 0.0, 18.39], [-4.77, 1.12, 18.39], [-4.77, 2.25, 19.97], [-6.36, 3.37, 19.97], [-6.36, -0.0, 21.54], [-4.78, 1.13, 21.56], [-4.76, 2.26, 23.14], [-6.37, 3.36, 23.12], [-6.36, 0.06, 24.63], [-4.72, 1.14, 24.71], [-1.59, -2.03, 7.48], [-6.36, 3.36, 7.25], [-3.18, -4.48, 8.81], [-1.59, -3.38, 8.85], [-1.59, -2.24, 10.46], [-3.18, -1.11, 10.44], [-3.18, -4.5, 12.03], [-1.59, -3.37, 12.03], [-1.59, -2.25, 13.62], [-3.18, -1.12, 13.62], [-6.36, 0.0, 15.21], [-1.59, -3.37, 15.21], [-1.59, -2.25, 16.8], [-6.36, 3.37, 16.8], [-3.18, -4.5, 18.39], [-1.59, -3.37, 18.39], [-1.59, -2.25, 19.96], [-3.18, -1.13, 19.97], [-3.18, -4.5, 21.54], [-1.59, -3.38, 21.55], [-1.61, -2.23, 23.12], [-3.18, -1.12, 23.1], [-3.16, -4.54, 24.63], [-1.63, -3.34, 24.68], [-4.77, -6.53, 7.48], [-3.18, -5.63, 7.25], [-3.18, 0.02, 8.81], [-1.59, 1.12, 8.85], [-4.77, -6.74, 10.46], [-6.36, -5.61, 10.44], [-3.18, 0.0, 12.03], [-4.77, -7.87, 12.03], [-4.77, -6.74, 13.62], [-6.36, -5.62, 13.62], [-0.0, -0.0, 15.21], [-1.59, 1.12, 15.21], [-4.77, -6.74, 16.8], [-3.18, -5.62, 16.8], [-3.18, 0.0, 18.39], [-4.77, -7.87, 18.39], [-4.77, -6.75, 19.97], [-6.36, -5.63, 19.97], [-3.19, 0.01, 21.53], [-1.59, 1.12, 21.57], [-4.77, -6.75, 23.15], [-6.35, -5.64, 23.09], [-3.2, -0.03, 24.66], [-4.77, -7.84, 24.8], [-7.95, -2.03, 7.48], [-6.36, -1.13, 7.25], [-3.18, -8.98, 8.81], [-7.95, -3.38, 8.85], [-7.95, -2.24, 10.46], [-3.18, -5.61, 10.44], [0.0, 0.0, 12.03], [-7.95, -3.37, 12.03], [-7.95, -2.25, 13.62], [-3.18, -5.62, 13.62], [-6.36, -4.5, 15.21], [-7.95, -3.37, 15.21], [-7.95, -2.25, 16.8], [-6.36, -1.12, 16.8], [0.0, 0.0, 18.39], [-7.95, -3.37, 18.39], [-7.95, -2.25, 19.97], [-3.18, -5.63, 19.97], [-9.53, -4.48, 21.54], [-7.94, -3.37, 21.58], [-7.95, -2.26, 23.19], [-3.18, -5.67, 23.1], [-6.38, 4.44, 24.68], [-7.97, -3.41, 24.76], [-5.41, 1.52, 37.55], [-6.29, 0.28, 35.46], [-5.41, 1.52, 33.29], [-6.29, 0.29, 31.15], [-5.39, 1.55, 29.04], [-6.29, 0.26, 27.06], [-8.33, -4.85, 37.55], [-6.02, 2.91, 35.46], [-8.32, -4.85, 33.29], [-6.04, 2.91, 31.15], [-8.35, -4.84, 29.0], [-6.02, 2.92, 26.9], [-8.06, -2.23, 37.55], [-8.94, -3.46, 35.46], [-8.06, -2.22, 33.29], [-8.95, -3.46, 31.14], [-8.06, -2.22, 29.02], [-8.81, -3.42, 26.88], [-7.8, 0.4, 37.55], [-2.31, -5.34, 35.46], [-7.79, 0.4, 33.29], [-2.32, -5.33, 31.14], [-1.46, -4.07, 29.0], [-2.32, -5.34, 26.93], [-1.17, -1.48, 37.55], [-2.05, -2.71, 35.46], [-1.17, -1.47, 33.29], [-2.06, -2.7, 31.14], [-1.19, -1.47, 28.91], [-2.0, -2.75, 26.73], [-4.09, -7.85, 37.55], [-1.78, -0.09, 35.46], [-4.08, -7.84, 33.29], [-1.78, -0.09, 31.11], [-4.07, -7.82, 28.9], [-1.76, -0.07, 26.78], [-3.82, -5.22, 37.55], [-4.7, -6.46, 35.46], [-3.82, -5.22, 33.29], [-4.69, -6.46, 31.13], [-3.85, -5.22, 28.92], [-4.71, -6.54, 26.6], [-3.56, -2.6, 37.55], [-4.43, -3.84, 35.46], [-3.56, -2.6, 33.29], [-4.43, -3.84, 31.13], [-3.55, -2.62, 28.91], [-4.49, -3.79, 26.77], [-3.29, 0.02, 37.55], [-4.17, -1.22, 35.46], [-3.29, 0.02, 33.29], [-4.15, -1.22, 31.14], [-3.29, 0.03, 28.91], [-4.16, -1.22, 26.88], [-6.21, -6.35, 37.55], [-3.9, 1.41, 35.46], [-6.2, -6.35, 33.29], [-3.89, 1.4, 31.14], [-6.18, -6.38, 28.94], [-4.02, 1.43, 26.82], [-5.94, -3.73, 37.55], [-6.82, -4.96, 35.46], [-5.94, -3.72, 33.29], [-6.81, -4.97, 31.13], [-5.92, -3.72, 28.99], [-6.81, -5.01, 26.98], [-5.68, -1.1, 37.55], [-6.55, -2.34, 35.46], [-5.67, -1.1, 33.29], [-6.55, -2.34, 31.16], [-5.66, -1.12, 29.03], [-6.56, -2.28, 26.93]], "relaxed_positions_A": [[-4.77, -2.03, 7.48], [-3.18, -1.13, 7.25], [-6.36, -4.48, 8.81], [-4.77, -3.38, 8.85], [-4.77, -2.24, 10.46], [-6.36, -1.11, 10.44], [-6.36, -4.5, 12.03], [-4.77, -3.37, 12.03], [-4.77, -2.25, 13.62], [-6.36, -1.12, 13.62], [-3.18, -4.5, 15.21], [-4.77, -3.37, 15.21], [-4.77, -2.25, 16.8], [-3.18, -1.12, 16.8], [-6.36, -4.5, 18.39], [-4.77, -3.37, 18.39], [-4.77, -2.25, 19.98], [-6.36, -1.13, 19.97], [-6.35, -4.49, 21.54], [-4.76, -3.37, 21.57], [-4.75, -2.24, 23.17], [-6.36, -1.15, 23.11], [-6.32, -4.5, 24.65], [-4.73, -3.42, 24.67], [-4.77, 2.47, 7.48], [-6.36, -5.63, 7.25], [-6.36, 0.02, 8.81], [-4.77, 1.12, 8.85], [-4.77, 2.26, 10.46], [-6.36, 3.38, 10.44], [-6.36, 0.0, 12.03], [-4.77, 1.12, 12.03], [-4.77, 2.25, 13.62], [-6.36, 3.37, 13.62], [-3.18, 0.0, 15.21], [-4.77, 1.12, 15.21], [-4.77, 2.25, 16.8], [-6.36, -5.62, 16.8], [-6.36, 0.0, 18.39], [-4.77, 1.12, 18.39], [-4.77, 2.25, 19.98], [-6.36, 3.37, 19.97], [-6.36, 0.0, 21.54], [-4.78, 1.13, 21.57], [-4.76, 2.26, 23.18], [-6.36, 3.37, 23.12], [-6.39, 0.01, 24.62], [-4.75, 1.12, 24.73], [-1.59, -2.03, 7.48], [-6.36, 3.36, 7.25], [-3.18, -4.48, 8.81], [-1.59, -3.38, 8.85], [-1.59, -2.24, 10.46], [-3.18, -1.11, 10.44], [-3.18, -4.5, 12.03], [-1.59, -3.37, 12.03], [-1.59, -2.25, 13.62], [-3.18, -1.12, 13.62], [-6.36, 0.0, 15.21], [-1.59, -3.37, 15.21], [-1.59, -2.25, 16.8], [-6.36, 3.37, 16.8], [-3.18, -4.5, 18.39], [-1.59, -3.37, 18.39], [-1.59, -2.25, 19.97], [-3.18, -1.12, 19.97], [-3.18, -4.5, 21.55], [-1.59, -3.38, 21.56], [-1.59, -2.22, 23.13], [-3.17, -1.12, 23.1], [-3.14, -4.52, 24.66], [-1.61, -3.33, 24.68], [-4.77, -6.53, 7.48], [-3.18, -5.63, 7.25], [-3.18, 0.02, 8.81], [-1.59, 1.12, 8.85], [-4.77, -6.74, 10.46], [-6.36, -5.61, 10.44], [-3.18, 0.0, 12.03], [-4.77, -7.87, 12.03], [-4.77, -6.74, 13.62], [-6.36, -5.62, 13.62], [0.0, 0.0, 15.21], [-1.59, 1.12, 15.21], [-4.77, -6.74, 16.8], [-3.18, -5.62, 16.8], [-3.18, 0.0, 18.39], [-4.77, -7.87, 18.39], [-4.77, -6.75, 19.98], [-6.36, -5.63, 19.97], [-3.19, 0.02, 21.54], [-1.59, 1.12, 21.57], [-4.78, -6.76, 23.18], [-6.35, -5.64, 23.11], [-3.21, -0.04, 24.68], [-4.78, -7.84, 24.83], [-7.95, -2.03, 7.48], [-6.36, -1.13, 7.25], [-3.18, -8.98, 8.81], [-7.95, -3.38, 8.85], [-7.95, -2.24, 10.46], [-3.18, -5.61, 10.44], [0.0, 0.0, 12.03], [-7.95, -3.37, 12.03], [-7.95, -2.25, 13.62], [-3.18, -5.62, 13.62], [-6.36, -4.5, 15.21], [-7.95, -3.37, 15.21], [-7.95, -2.25, 16.8], [-6.36, -1.12, 16.8], [0.0, 0.0, 18.39], [-7.95, -3.37, 18.39], [-7.95, -2.25, 19.98], [-3.18, -5.63, 19.97], [-9.53, -4.48, 21.55], [-7.94, -3.38, 21.58], [-7.95, -2.27, 23.19], [-3.18, -5.67, 23.11], [-6.37, 4.44, 24.71], [-7.94, -3.38, 24.78], [-5.42, 1.5, 37.58], [-6.3, 0.27, 35.49], [-5.42, 1.51, 33.32], [-6.3, 0.27, 31.13], [-5.4, 1.53, 29.04], [-6.29, 0.26, 27.02], [-8.33, -4.87, 37.58], [-6.03, 2.89, 35.49], [-8.33, -4.86, 33.32], [-6.03, 2.89, 31.13], [-8.35, -4.87, 29.0], [-6.02, 2.92, 26.89], [-8.07, -2.24, 37.58], [-8.95, -3.48, 35.49], [-8.07, -2.24, 33.32], [-8.95, -3.47, 31.12], [-8.06, -2.22, 29.0], [-8.84, -3.45, 26.88], [-7.8, 0.38, 37.58], [-2.32, -5.35, 35.49], [-7.8, 0.38, 33.32], [-2.33, -5.35, 31.13], [-1.46, -4.1, 28.98], [-2.33, -5.36, 26.92], [-1.18, -1.49, 37.58], [-2.06, -2.73, 35.49], [-1.18, -1.49, 33.32], [-2.06, -2.71, 31.11], [-1.19, -1.49, 28.91], [-2.02, -2.74, 26.74], [-4.09, -7.86, 37.58], [-1.79, -0.11, 35.49], [-4.09, -7.86, 33.32], [-1.79, -0.1, 31.1], [-4.09, -7.84, 28.94], [-1.78, -0.09, 26.82], [-3.83, -5.24, 37.58], [-4.71, -6.48, 35.49], [-3.83, -5.24, 33.32], [-4.71, -6.47, 31.12], [-3.83, -5.24, 28.95], [-4.72, -6.54, 26.7], [-3.56, -2.62, 37.58], [-4.44, -3.85, 35.49], [-3.56, -2.61, 33.32], [-4.43, -3.85, 31.12], [-3.56, -2.62, 28.93], [-4.48, -3.81, 26.8], [-3.3, 0.01, 37.58], [-4.18, -1.23, 35.49], [-3.3, 0.01, 33.32], [-4.17, -1.23, 31.12], [-3.3, 0.01, 28.93], [-4.15, -1.25, 26.88], [-6.21, -6.36, 37.58], [-3.91, 1.39, 35.49], [-6.21, -6.36, 33.32], [-3.9, 1.39, 31.14], [-6.2, -6.37, 28.97], [-3.99, 1.44, 26.82], [-5.95, -3.74, 37.58], [-6.83, -4.98, 35.49], [-5.95, -3.74, 33.32], [-6.82, -4.98, 31.13], [-5.95, -3.74, 29.0], [-6.81, -5.02, 26.99], [-5.68, -1.12, 37.58], [-6.56, -2.36, 35.49], [-5.68, -1.12, 33.32], [-6.56, -2.35, 31.13], [-5.67, -1.12, 29.0], [-6.58, -2.3, 26.89]], "largest_force_eV_per_A": 0.057}, "run_times": ["structure search with the learned potential PET-MAD and D3 (192 atoms): 435 s on 16 vCPUs (AMD EPYC).", "r²SCAN+rVV10 potentials and edges of a bulk crystal in our DFT code (2 atoms): 6 s on 16 vCPUs (AMD EPYC).", "HSE06 band edges of a bulk crystal in our DFT code (2 atoms): 4 s on 16 vCPUs (AMD EPYC).", "r²SCAN+rVV10 relaxation of a slab in our DFT code, 3 runs (72 to 192 atoms): 55 to 425 s each on 16 vCPUs (AMD EPYC, Intel Xeon).", "r²SCAN+rVV10 single point of a slab in our DFT code (192 atoms): 233 s on 60 vCPUs (AMD EPYC).", "r²SCAN+rVV10 single point of a slab in our DFT code, 2 runs (72 to 120 atoms): 93 to 94 s each on 16 vCPUs (AMD EPYC)."]}